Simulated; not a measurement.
{"series": "Adsorption of compounds of Mo on Si(100)-(2×1), with one H on each dimer atom", "what_changes": "the ligands", "about": "These values are gathered from the members' own records, and the series may have further members that aren't given here. A pair of members is compared in the methods that have both. The methods disagree on it if two put it in opposite orders, each by more than any stated margin, and it's otherwise too close to tell if one is within that margin. Signs are counted likewise. A percentage is null where the mean size is within the margin. Agreement between methods doesn't show that they're right.", "quantities": [{"quantity": "adsorption energy, in eV", "methods_and_checks": ["Plane-wave PAW DFT, with one adsorbate in a periodic slab's cell. A learned potential proposed the poses, r²SCAN+rVV10 relaxed the best, and the other functionals took its lowest structure, which they relaxed again on metals and left as it was elsewhere, so another form may be lower in them. Each value is for the lowest structure found in which the adsorbate stays whole, counted from the clean slab and the free adsorbate, and is negative for binding. A member that reacted in every start, or in effect in its lowest structure, is missing. Reactions weren't searched for and no barrier was calculated, so a member with no remark on a lower product may be only metastable too. Members can also differ in their cell, as each one's coverage shows, and unlike surfaces in their slab's thickness and in how fully they're ended."], "members": [{"member": "MoO2Cl2", "note": "0.8 per nm²; no bond to the surface; the search also met a lower product of a reaction, at -1.39 eV in r²SCAN+rVV10; its class is unchecked against measurements", "r²SCAN+rVV10": -0.44, "rev-vdW-DF2": -0.39, "RPBE-D3": -0.44, "HSE06-D3": -0.65, "ωB97M-V": -0.51}, {"member": "MoOCl4", "note": "0.8 per nm²; O bonded to the surface's Si at 1.67 Å, with 1 Mo–Cl bond much stretched, with 1 Si–Si bond of the slab opened, in effect an addition, in which a Si–Si bond has opened and an H of the slab has moved to another atom; the search also met a lower product of a reaction, at -2.23 eV in r²SCAN+rVV10; its class is unchecked against measurements; its own record has a doubt", "r²SCAN+rVV10": -1.28, "rev-vdW-DF2": -0.76, "RPBE-D3": -0.74, "HSE06-D3": -1.86, "ωB97M-V": -2.15}, {"member": "MoCl5", "note": "0.8 per nm²; Mo bonded to the surface's H at 1.96 Å; its class is unchecked against measurements; its own record has a doubt", "r²SCAN+rVV10": -0.74, "rev-vdW-DF2": -0.72, "RPBE-D3": -0.73, "HSE06-D3": -1.0}, {"member": "Mo(CO)6", "note": "0.8 per nm²; no bond to the surface; its class is unchecked against measurements", "r²SCAN+rVV10": -0.41, "rev-vdW-DF2": -0.37, "RPBE-D3": -0.39, "HSE06-D3": -0.55, "ωB97M-V": -0.51}, {"member": "Mo(C6H6)2", "note": "0.8 per nm²; no bond to the surface; its class is unchecked against measurements; its own record has a doubt", "r²SCAN+rVV10": -0.59, "rev-vdW-DF2": -0.57, "RPBE-D3": -0.56, "HSE06-D3": -0.71}, {"member": "Mo(NMe2)4", "note": "0.8 per nm²; no bond to the surface; its class is unchecked against measurements; its own record has a doubt", "r²SCAN+rVV10": -0.71, "rev-vdW-DF2": -0.7, "RPBE-D3": -0.69, "HSE06-D3": -0.85}, {"member": "Mo(NtBu)2(NMe2)2", "note": "0.4 per nm²; no bond to the surface; its class is unchecked against measurements", "r²SCAN+rVV10": -0.68, "rev-vdW-DF2": -0.63, "RPBE-D3": -0.63, "HSE06-D3": -0.85, "ωB97M-V": -0.84}], "agreement": {"margin": 0.05, "all methods": {"on_each_member's_sign": {"agree": 7, "disagree": 0}, "on_each_pair's_order": {"agree": 16, "disagree": 0, "too_close_to_tell": 5}}, "rev-vdW-DF2 against r²SCAN+rVV10": {"on_each_member's_sign": {"agree": 7, "disagree": 0}, "on_each_pair's_order": {"agree": 17, "disagree": 0, "too_close_to_tell": 4}, "mean_difference": 0.101, "mean_absolute_difference_as_percent_of_the_mean_size": 14.6, "mean_absolute_difference_in_changes_between_members_as_percent_of_their_mean_size": 48.6}, "RPBE-D3 against r²SCAN+rVV10": {"on_each_member's_sign": {"agree": 7, "disagree": 0}, "on_each_pair's_order": {"agree": 16, "disagree": 0, "too_close_to_tell": 5}, "mean_difference": 0.0957, "mean_absolute_difference_as_percent_of_the_mean_size": 13.8, "mean_absolute_difference_in_changes_between_members_as_percent_of_their_mean_size": 51.4}, "HSE06-D3 against r²SCAN+rVV10": {"on_each_member's_sign": {"agree": 7, "disagree": 0}, "on_each_pair's_order": {"agree": 18, "disagree": 0, "too_close_to_tell": 3}, "mean_difference": -0.231, "mean_absolute_difference_as_percent_of_the_mean_size": 33.4, "mean_absolute_difference_in_changes_between_members_as_percent_of_their_mean_size": 50.8}, "ωB97M-V against r²SCAN+rVV10": {"on_each_member's_sign": {"agree": 4, "disagree": 0}, "on_each_pair's_order": {"agree": 5, "disagree": 0, "too_close_to_tell": 1}, "mean_difference": -0.3, "mean_absolute_difference_as_percent_of_the_mean_size": 42.7, "mean_absolute_difference_in_changes_between_members_as_percent_of_their_mean_size": 86.3}}}]}